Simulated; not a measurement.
{"series": "Vacancies, alone or with a guest, diffusing along the Σ5 (001) twist boundary of TiN (rock salt)", "what_changes": "the moving element", "about": "These values are gathered from the members' own records, and the series may have further members that aren't given here. A pair of members is compared in the methods that have both. The methods disagree on it if two put it in opposite orders, each by more than any stated margin, and it's otherwise too close to tell if one is within that margin. Signs are counted likewise. A percentage is null where the mean size is within the margin. Agreement between methods doesn't show that they're right.", "quantities": [{"quantity": "migration barrier in the easiest direction, in eV", "methods_and_checks": ["r²SCAN forms and saddles in the DFT code, from a learned potential's search, with the other methods as single points on those structures, scaled to their own lattices. They're at 0 K, with one defect in a small periodic cell. Each migration barrier counts from the lowest state in its own cell, so a boundary that binds the mover can have a higher one than the crystal and still carry more. A migration barrier leaves out the cost of forming the defect. No antisites were sought. Too few measurements could be compared to pass or fail our migration barriers in conducting compounds. The mean error of r²SCAN was 1.56 eV for 3 loosely measured activation energies of guests in films of TiN (205% of their size, with all of ours too high). Such measurements disagree widely, and a film may have open gaps between its grains."], "members": [{"member": "the N vacancy", "r²SCAN": 2.03, "PBEsol": 1.81, "RPBE": 1.9}, {"member": "O in place of N, with one N vacancy", "r²SCAN": 2.58, "PBEsol": 2.49, "RPBE": 2.48}, {"member": "Al in place of Ti, with one Ti vacancy", "r²SCAN": 2.17, "PBEsol": 2.04, "RPBE": 1.95}, {"member": "Si in place of Ti, with one Ti vacancy", "r²SCAN": 2.22, "PBEsol": 2.1, "RPBE": 2.14}, {"member": "the Ti vacancy", "r²SCAN": 1.94, "PBEsol": 1.74, "RPBE": 1.89}, {"member": "Cu in place of Ti, with one Ti vacancy", "r²SCAN": 2.28, "PBEsol": 2.21, "RPBE": 2.12}], "agreement": {"margin": 0.05, "all methods": {"on_each_member's_sign": {"agree": 6, "disagree": 0}, "on_each_pair's_order": {"agree": 11, "disagree": 0, "too_close_to_tell": 4}}, "PBEsol against r²SCAN": {"on_each_member's_sign": {"agree": 6, "disagree": 0}, "on_each_pair's_order": {"agree": 14, "disagree": 0, "too_close_to_tell": 1}, "mean_difference": -0.138, "mean_absolute_difference_as_percent_of_the_mean_size": 6.3, "mean_absolute_difference_in_changes_between_members_as_percent_of_their_mean_size": 27.2}, "RPBE against r²SCAN": {"on_each_member's_sign": {"agree": 6, "disagree": 0}, "on_each_pair's_order": {"agree": 11, "disagree": 0, "too_close_to_tell": 4}, "mean_difference": -0.123, "mean_absolute_difference_as_percent_of_the_mean_size": 5.6, "mean_absolute_difference_in_changes_between_members_as_percent_of_their_mean_size": 28.0}}}, {"quantity": "segregation energy of the lowest state, in eV (negative where it's bound)", "methods_and_checks": [{"for": ["the N vacancy", "O in place of N, with one N vacancy", "Al in place of Ti, with one Ti vacancy", "Si in place of Ti, with one Ti vacancy", "the Ti vacancy"], "about": "r²SCAN forms and saddles in the DFT code, from a learned potential's search, with the other methods as single points on those structures, scaled to their own lattices. They're at 0 K, with one defect in a small periodic cell. Each migration barrier counts from the lowest state in its own cell, so a boundary that binds the mover can have a higher one than the crystal and still carry more. A migration barrier leaves out the cost of forming the defect. No antisites were sought. Too few measurements could be compared to pass or fail our migration barriers in conducting compounds. The mean error of r²SCAN was 1.56 eV for 3 loosely measured activation energies of guests in films of TiN (205% of their size, with all of ours too high). Such measurements disagree widely, and a film may have open gaps between its grains."}, {"for": ["Cu in place of Ti, with one Ti vacancy"], "about": "r²SCAN forms and saddles in the DFT code, from a learned potential's search, with the other methods as single points on those structures, scaled to their own lattices. They're at 0 K, with one defect in a small periodic cell. Each migration barrier counts from the lowest state in its own cell, so a boundary that binds the mover can have a higher one than the crystal and still carry more. A migration barrier leaves out the cost of forming the defect. No antisites were sought. Too few measurements could be compared to pass or fail our migration barriers in conducting compounds. The mean error of r²SCAN was 1.56 eV for 3 loosely measured activation energies of guests in films of TiN (205% of their size, with all of ours too high). Such measurements disagree widely, and a film may have open gaps between its grains. The perfect crystal's energy, from which a segregation energy counts, is corrected to a cell of 432 sites, by r²SCAN's change there, in every method. "}], "members": [{"member": "the N vacancy", "r²SCAN": -1.1, "PBEsol": -1.06, "RPBE": -0.94}, {"member": "O in place of N, with one N vacancy", "r²SCAN": -1.83, "PBEsol": -1.75, "RPBE": -1.62}, {"member": "Al in place of Ti, with one Ti vacancy", "r²SCAN": -1.18, "PBEsol": -1.22, "RPBE": -1.14}, {"member": "Si in place of Ti, with one Ti vacancy", "r²SCAN": -2.23, "PBEsol": -2.08, "RPBE": -2.0}, {"member": "the Ti vacancy", "r²SCAN": -0.92, "PBEsol": -0.89, "RPBE": -0.87}, {"member": "Cu in place of Ti, with one Ti vacancy", "r²SCAN": -2.09, "PBEsol": -2.18, "RPBE": -2.06}], "agreement": {"margin": 0.05, "all methods": {"on_each_member's_sign": {"agree": 6, "disagree": 0}, "on_each_pair's_order": {"agree": 14, "disagree": 1}}, "PBEsol against r²SCAN": {"on_each_member's_sign": {"agree": 6, "disagree": 0}, "on_each_pair's_order": {"agree": 14, "disagree": 1}, "mean_difference": 0.0283, "mean_absolute_difference_as_percent_of_the_mean_size": 4.6, "mean_absolute_difference_in_changes_between_members_as_percent_of_their_mean_size": 15.4}, "RPBE against r²SCAN": {"on_each_member's_sign": {"agree": 6, "disagree": 0}, "on_each_pair's_order": {"agree": 14, "disagree": 1}, "mean_difference": 0.12, "mean_absolute_difference_as_percent_of_the_mean_size": 7.7, "mean_absolute_difference_in_changes_between_members_as_percent_of_their_mean_size": 15.9}}}, {"quantity": "migration barrier in the easiest direction less the perfect crystal's, in eV", "methods_and_checks": ["r²SCAN forms and saddles in the DFT code, from a learned potential's search, with the other methods as single points on those structures, scaled to their own lattices. They're at 0 K, with one defect in a small periodic cell. Each migration barrier counts from the lowest state in its own cell, so a boundary that binds the mover can have a higher one than the crystal and still carry more. A migration barrier leaves out the cost of forming the defect. No antisites were sought. Too few measurements could be compared to pass or fail our migration barriers in conducting compounds. The mean error of r²SCAN was 1.56 eV for 3 loosely measured activation energies of guests in films of TiN (205% of their size, with all of ours too high). Such measurements disagree widely, and a film may have open gaps between its grains."], "members": [{"member": "the N vacancy", "r²SCAN": -1.75, "PBEsol": -1.91, "RPBE": -1.42}, {"member": "O in place of N, with one N vacancy", "r²SCAN": -0.83, "PBEsol": -0.87, "RPBE": -0.53}, {"member": "Al in place of Ti, with one Ti vacancy", "r²SCAN": -1.64, "PBEsol": -1.9, "RPBE": -1.53}, {"member": "Si in place of Ti, with one Ti vacancy", "r²SCAN": -1.49, "PBEsol": -1.87, "RPBE": -1.18}, {"member": "the Ti vacancy", "r²SCAN": -1.93, "PBEsol": -2.27, "RPBE": -1.64}, {"member": "Cu in place of Ti, with one Ti vacancy", "r²SCAN": -0.63, "PBEsol": -0.78, "RPBE": -0.49}], "agreement": {"margin": 0.05, "all methods": {"on_each_member's_sign": {"agree": 6, "disagree": 0}, "on_each_pair's_order": {"agree": 11, "disagree": 1, "too_close_to_tell": 3}}, "PBEsol against r²SCAN": {"on_each_member's_sign": {"agree": 6, "disagree": 0}, "on_each_pair's_order": {"agree": 12, "disagree": 0, "too_close_to_tell": 3}, "mean_difference": -0.222, "mean_absolute_difference_as_percent_of_the_mean_size": 16.1, "mean_absolute_difference_in_changes_between_members_as_percent_of_their_mean_size": 25.2}, "RPBE against r²SCAN": {"on_each_member's_sign": {"agree": 6, "disagree": 0}, "on_each_pair's_order": {"agree": 13, "disagree": 1, "too_close_to_tell": 1}, "mean_difference": 0.247, "mean_absolute_difference_as_percent_of_the_mean_size": 17.9, "mean_absolute_difference_in_changes_between_members_as_percent_of_their_mean_size": 17.2}}}, {"quantity": "activation energy of that mover's dilute flux in the easiest direction less the perfect crystal's, in eV (with the segregation energy counted)", "methods_and_checks": [{"for": ["the N vacancy", "O in place of N, with one N vacancy", "Al in place of Ti, with one Ti vacancy", "Si in place of Ti, with one Ti vacancy", "the Ti vacancy"], "about": "r²SCAN forms and saddles in the DFT code, from a learned potential's search, with the other methods as single points on those structures, scaled to their own lattices. They're at 0 K, with one defect in a small periodic cell. Each migration barrier counts from the lowest state in its own cell, so a boundary that binds the mover can have a higher one than the crystal and still carry more. A migration barrier leaves out the cost of forming the defect. No antisites were sought. Too few measurements could be compared to pass or fail our migration barriers in conducting compounds. The mean error of r²SCAN was 1.56 eV for 3 loosely measured activation energies of guests in films of TiN (205% of their size, with all of ours too high). Such measurements disagree widely, and a film may have open gaps between its grains."}, {"for": ["Cu in place of Ti, with one Ti vacancy"], "about": "r²SCAN forms and saddles in the DFT code, from a learned potential's search, with the other methods as single points on those structures, scaled to their own lattices. They're at 0 K, with one defect in a small periodic cell. Each migration barrier counts from the lowest state in its own cell, so a boundary that binds the mover can have a higher one than the crystal and still carry more. A migration barrier leaves out the cost of forming the defect. No antisites were sought. Too few measurements could be compared to pass or fail our migration barriers in conducting compounds. The mean error of r²SCAN was 1.56 eV for 3 loosely measured activation energies of guests in films of TiN (205% of their size, with all of ours too high). Such measurements disagree widely, and a film may have open gaps between its grains. The perfect crystal's energy, from which a segregation energy counts, is corrected to a cell of 432 sites, by r²SCAN's change there, in every method. "}], "members": [{"member": "the N vacancy", "r²SCAN": -2.85, "PBEsol": -2.96, "RPBE": -2.37}, {"member": "O in place of N, with one N vacancy", "r²SCAN": -2.66, "PBEsol": -2.63, "RPBE": -2.15}, {"member": "Al in place of Ti, with one Ti vacancy", "r²SCAN": -2.82, "PBEsol": -3.12, "RPBE": -2.67}, {"member": "Si in place of Ti, with one Ti vacancy", "r²SCAN": -3.72, "PBEsol": -3.95, "RPBE": -3.18}, {"member": "the Ti vacancy", "r²SCAN": -2.85, "PBEsol": -3.17, "RPBE": -2.51}, {"member": "Cu in place of Ti, with one Ti vacancy", "r²SCAN": -2.72, "PBEsol": -2.96, "RPBE": -2.55}], "agreement": {"margin": 0.05, "all methods": {"on_each_member's_sign": {"agree": 6, "disagree": 0}, "on_each_pair's_order": {"agree": 10, "disagree": 1, "too_close_to_tell": 4}}, "PBEsol against r²SCAN": {"on_each_member's_sign": {"agree": 6, "disagree": 0}, "on_each_pair's_order": {"agree": 11, "disagree": 0, "too_close_to_tell": 4}, "mean_difference": -0.195, "mean_absolute_difference_as_percent_of_the_mean_size": 7.0, "mean_absolute_difference_in_changes_between_members_as_percent_of_their_mean_size": 40.7}, "RPBE against r²SCAN": {"on_each_member's_sign": {"agree": 6, "disagree": 0}, "on_each_pair's_order": {"agree": 10, "disagree": 1, "too_close_to_tell": 4}, "mean_difference": 0.365, "mean_absolute_difference_as_percent_of_the_mean_size": 12.4, "mean_absolute_difference_in_changes_between_members_as_percent_of_their_mean_size": 54.4}}}]}